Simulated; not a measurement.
{"formula": "Pt3B", "space_group": "P222_1", "property": "orbital make-up of the electronic states", "method": {"name": "r²SCAN, with Löwdin's projections of the states", "program": "our DFT code", "known_error": "In our tests on 61 crystals, our DFT code and VASP agreed within 0.05 eV on a centre and 1 point on a share nine times in ten, but another choice of orbitals often changes a share by 10 to 60% of itself, and typically moves a centre by 0.1 eV, or by 0.3 for an early metal's d and 0.7 for a metal's p."}, "notes": ["Our DFT code projects the states on free atoms' orbitals, made orthogonal by Löwdin's method, and our own script averages over energy, so counts and shares are approximate.", "A shell's centre is the mean energy of the middle 80% of its filled states, over all its element's atoms, and its marks are the means around their 10% and 90% points. Its count includes its share of the bonds, so a formally empty shell has one too.", "Energies are from the Fermi level, and states are counted down to −12 eV, or −17 for B 2p. A shell may have gaps between its marks, so its centre is a mean and needn't be a level. Weight in a distant band can pull a mark far out, and the centre too.", "Densities of states are of both spins, and are converged to about 5%, except beside narrow peaks and in dips. Those at the Fermi level are averaged over about 0.1 eV, so beside a steep edge they take in its tail.", "The rest of the states lies in shells that aren't named, such as most elements' outer s, or in no orbital, as between the atoms. Most metals' empty p shells aren't projected on, so their neighbours' counts and shares take in part of that weight.", "These states are calculated without spin–orbit coupling, which would split Pt 5d."], "values": {"filled_shells": {"Pt 5d": {"electrons_per_atom": 8.9, "centre_eV": -3.53, "lower_mark_eV": -6.4, "upper_mark_eV": -1.0}, "B 2p": {"electrons_per_atom": 2.5, "centre_eV": -5.43, "lower_mark_eV": -7.6, "upper_mark_eV": -1.6}}, "states_at_the_fermi_level_per_eV_per_atom": 0.46, "mean_states_per_eV_per_atom_in_ranges_from_the_fermi_level": {"−1.5 to 0 eV": 0.83, "−0.3 to 0 eV": 0.47, "0 to 0.3 eV": 0.4, "0 to 1.5 eV": 0.3}, "shares_at_the_fermi_level_percent": {"Pt 5d": 77, "B 2p": 9, "the rest": 14}, "states_at_the_fermi_level_per_eV_per_atom_of_its_element": {"Pt 5d": 0.47, "B 2p": 0.16}}, "structure": {"cell": {"a": 3.828, "b": 7.262, "c": 3.966}, "sites": [["Pt", "2a", 0.2617, 0, 0], ["Pt", "2c", 0, 0.3475, 0.25], ["Pt", "2d", 0.5, 0.6475, 0.25], ["B", "2c", 0, 0.7833, 0.25]], "relaxed_in": "r²SCAN", "starting_structure": "a guess, made by putting other elements into another crystal's structure, and relaxing or resizing it with learned potentials"}, "ground_state": {"method": "r²SCAN", "program": "our DFT code", "energy_above_hull_meV_per_atom": 0, "magnetic_order": "none"}, "notes_on_the_results": {"notes": ["Within 1.5 eV of the Fermi level the density of states, per eV and atom and averaged over about 0.1 eV, is highest (1.25) at the lower end of that range. Within 1.5 eV of the Fermi level it is lowest (0.24) at +0.50 eV."]}, "run_times": {"this_property": ["Our DFT code, r²SCAN single point with density of states (8 atoms, 405 k-points, 2,601-point k-mesh for the density of states): 24 s on 16 vCPUs (AMD EPYC)."]}}